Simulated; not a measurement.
{"film": "amorphous In–Zn oxide (In:Zn = 1:1)", "defect": "one added F", "series": "Added F atoms in amorphous In–Zn oxide (In:Zn = 1:1), from site to site", "method": "Plane-wave PAW DFT in our DFT code, at the one k-point (¼, ¼, ¼) and at the film's own fixed lattice. r²SCAN found the structures, with the middle of a smooth cutoff at 330 eV in the searches and then at 540 eV. HSE06, DD-PBE0 and HISS are single points at those structures, at 510 eV. DD-PBE0 has 1/ε∞ = 0.248 of exact exchange, by the film's calculated ε∞, and HISS is a double range-separated hybrid. An even number of electrons was relaxed without spin, and then tested for a lower magnetic state in r²SCAN, but not in the hybrids. \"HSE06, relaxed\" is no single point, but has each structure converged again in HSE06. At each charge DFT relaxed starting structures about the site. Where a first round of those gave a form of the wanted sort, with an even number of electrons, a learned potential proposed more. The lowest form of that sort was taken, which needn't be the lowest in the cell. Where hops were searched, it then settled, step by step, into any lower minimum that it reaches with its charge kept, either over less than 0.2 eV or, if that minimum is no hop away, by a way no higher than its lowest hop. The film wasn't annealed about it. Only the ion F⁻ was searched, between the film's atoms or in the place of an O that it pushes out. The first starts lay within about 3.5 Å of the chosen O, and were followed wherever they relaxed to. A hop moves the defect by over 1.5 Å, or changes which anions are bonded to each other. It keeps its charge all the way, and in r²SCAN has a barrier back of at least 0.15 eV. Ways on which the charge leaves for a band weren't aimed at, and don't count. A move of under 2.5 Å counts only if the ion both loses a metal and gains one. Changing places with an O was hardly searched. A hop may only cross the void that it's in, and leaving that can take several times as much, so the lowest doesn't show how mobile it is. A hop's barrier is r²SCAN's highest saddle over the start, with no zero-point energy or correction for images. Where it has several, those within 0.1 eV of that one were tested too, and some lower ones, as where its prefactor is large. Its rate adds the waiting time over any of them that lengthens the wait by a quarter or more in some method. An untested one may still be the slowest. A rate is along that one way, and counts no time in any minimum but the start. A hop's end may fall further. A single hop may be undone, so these aren't the activation energies of diffusion. Climbing-image nudged elastic bands (NEBs) ran towards the likeliest neighbouring minima. A saddle was sought at each hump, and any that converged was relaxed down both sides, until saddles, or NEBs with no hump, joined the two ends, or a few rounds had run. The lowest hops found are given, with each sort of end in turn. Rates are from harmonic transition-state theory with quantum modes and no thermal expansion, times Skodje and Truhlar's tunnelling factor for a parabolic barrier. A prefactor is one saddle's rate divided by exp(−barrier/kT), so it includes the zero-point energy, which the barrier leaves out. Every method's rate has r²SCAN's prefactor, in which any other mode within 15 cm⁻¹ of zero counts as 15. The modes are the whole cell's, at the lower cutoff. Structures and charges are r²SCAN's. A way that was still unjoined after a few rounds of NEBs was dropped, unless those put it under every joined hop, in which case more were run. In, Ga and Zn count as bonded to O, F or N within 2.65, 2.35 and 2.5 Å, and to Cl within 0.35 more. Two anions are bonded within 2.1 Å, or 2.3 with Cl. A metal's count of O leaves out an added O₂. Its bond to O is broken or made if it passes that length by 0.15 Å on both sides.", "film's_making": "The film is modelled by 7 cubic, periodic and stoichiometric cells of 162 atoms, with no surface and no hydrogen of their own. A learned potential cooled each from a melt, at 10 K/ps from 1,900 to 700 K, at no pressure. 5 more of this film's cells were dropped for beginning to crystallise. r²SCAN relaxed the cells to zero pressure, though a cube keeps a shear stress of about 1 GPa, and aged them: it put a vacancy (neutral, and +2) or a proton at each O, or a hydride beside each metal atom, relaxed, undid that and relaxed again, and kept any form that was over 0.04 eV lower with no O–O or metal–metal bond. A wider search can still find lower ones. A sputtered or ALD film isn't made so, and its structure may differ.", "known_errors": "At 14 sites of seven such defects in two compositions, r²SCAN's search was repeated with about twice the starts and paths. Two, of F and Cl in an O's place, found lower starts and hadn't ended. Of the others' 14 lowest barriers, eight stayed within 0.05 eV, and six fell, by 3 to 23%, so a lower hop is often missed. Converged again in cells four times as large, in r²SCAN at the lower cutoff, 13 barriers moved by 0.06 eV (root mean square; 4% of their mean), and one of them by about 20%. Another, which moves 26 atoms, didn't converge there. At the same structures, 94 r²SCAN barriers, none of them O₂'s, differed in VASP by 0.05 eV (root mean square; 4% of their mean), and the oxide ion's by 9%. Against the RPA at the same structures, 131 barriers of F, Cl, N₂ and the oxide ion differed by 8% in r²SCAN, 4% in HSE06, 5% in DD-PBE0 and 14% in HISS (root mean squares, over their mean of 1.3 eV). These defects' prefactors weren't tested, and nor was the harmonic approximation.", "lab_check": "We know of no measured barrier or rate that is surely this defect's, so these values are unchecked.", "cell": {"atoms": "In36 Zn36 O90", "side_Å": 12.82, "film's_density_g/cm³": 6.32}, "site": "cell 1, site 74, an O that was chosen at random, apart from its cell's others", "charges": [{"charge": "−1", "start": {"it_is": "a fluoride ion", "its_anions": [{"atom": "F", "its_metals_(and_how_many_O_each_has)": "In at 2.12 Å (5 O), Zn at 2.27 Å (4 O), Zn at 2.38 Å (4 O)", "Bader_charge_e": -0.81}]}, "search": "21 relaxations at neighbouring places, 18 NEBs and 13 saddles, some of which may be the same", "hops": [{"hop": "F moves to another place", "its_move_Å": 4.61, "its_metals": {"kept": "none", "lost": "InZn2", "gained": "InZn2"}, "saddles_on_the_way": 1, "film's_change": {"furthest_move": "F by 4.61 Å", "move_over_0.5_Å": "1 F, 5 O and 1 In", "bonds_broken": "3 In–O and 1 Zn–O", "bonds_made": "2 In–O and 1 Zn–O"}, "saddle": {"its_unstable_mode_moves_most": "F", "its_anions": [{"atom": "F", "its_metals_(and_how_many_O_each_has)": "Zn at 1.92 Å (3 O), Zn at 2.05 Å (4 O), In at 2.32 Å (5 O)", "Bader_charge_e": -0.8}], "atoms_within_3.5_Å_of_the_moving_F_xyz": "F 0.00 0.00 0.00; Zn -0.22 -1.20 -1.49; Zn -0.81 1.44 1.21; In 1.63 -0.44 1.58; O -0.25 0.01 2.50; O 1.82 -1.94 0.19; O 0.17 2.17 -1.56; O 1.32 1.82 1.52; O -1.35 0.03 -2.60; O -2.38 1.80 0.17; O 1.28 -0.86 -2.70; O -1.47 -2.55 -1.08; Zn -2.60 1.14 -1.66; In 1.67 2.97 -0.49; In 0.43 1.05 -3.28", "imaginary_wavenumber_cm⁻¹": 48}, "end": {"it_is": "a fluoride ion", "its_anions": [{"atom": "F", "its_metals_(and_how_many_O_each_has)": "Zn at 2.08 Å (4 O), In at 2.19 Å (4 O), Zn at 2.25 Å (4 O)", "Bader_charge_e": -0.81}]}, "end_over_the_start_eV": {"r²SCAN": 0.65, "HSE06": 0.54, "DD-PBE0": 0.55, "HISS": 0.39, "HSE06, relaxed": 0.53}, "barrier_eV": {"r²SCAN": 1.23, "HSE06": 1.09, "DD-PBE0": 1.09, "HISS": 0.88, "HSE06, relaxed": 1.09}, "barrier's_range_across_methods": {"eV": 0.35, "percent_of_their_mean": 32}, "zero-point_change_eV": 0.08, "rates": {"100 °C": {"prefactor_THz": 0.16, "log10_of_the_rate_per_second": {"r²SCAN": -5.4, "HSE06": -3.6, "DD-PBE0": -3.6, "HISS": -0.7, "HSE06, relaxed": -3.6}, "range_in_decades": 4.7}, "250 °C": {"prefactor_THz": 0.24, "log10_of_the_rate_per_second": {"r²SCAN": -0.5, "HSE06": 0.9, "DD-PBE0": 0.9, "HISS": 2.9, "HSE06, relaxed": 0.9}, "range_in_decades": 3.3}, "400 °C": {"prefactor_THz": 0.29, "log10_of_the_rate_per_second": {"r²SCAN": 2.3, "HSE06": 3.3, "DD-PBE0": 3.3, "HISS": 4.9, "HSE06, relaxed": 3.3}, "range_in_decades": 2.6}}}, {"hop": "F moves to another place", "its_move_Å": 3.72, "its_metals": {"kept": "none", "lost": "InZn2", "gained": "InZn2"}, "saddles_on_the_way": 1, "film's_change": {"furthest_move": "F by 3.72 Å", "move_over_0.5_Å": "1 F and 2 O", "bonds_broken": "2 In–O and 2 Zn–O", "bonds_made": "1 In–O"}, "saddle": {"its_unstable_mode_moves_most": "F", "its_anions": [{"atom": "F", "its_metals_(and_how_many_O_each_has)": "Zn at 2.02 Å (4 O), In at 2.10 Å (4 O), In at 2.38 Å (6 O)", "Bader_charge_e": -0.81}], "atoms_within_3.5_Å_of_the_moving_F_xyz": "F 0.00 0.00 0.00; Zn 1.88 0.72 -0.21; In -1.81 -0.18 1.04; In -0.15 -1.00 -2.16; O -2.01 -1.23 -0.73; O 1.42 1.65 1.41; O 1.50 0.30 -2.14; O 0.65 -2.69 -1.14; O -0.75 -0.76 2.83; O -1.86 2.03 1.29; O 2.91 -0.98 0.07; Zn 0.01 2.90 1.32; Zn 1.86 -2.63 0.39; In 1.11 0.67 3.19", "imaginary_wavenumber_cm⁻¹": 106}, "end": {"it_is": "a fluoride ion", "its_anions": [{"atom": "F", "its_metals_(and_how_many_O_each_has)": "Zn at 2.08 Å (4 O), In at 2.24 Å (5 O), Zn at 2.27 Å (4 O)", "Bader_charge_e": -0.82}]}, "end_over_the_start_eV": {"r²SCAN": 0.78, "HSE06": 0.76, "DD-PBE0": 0.76, "HISS": 0.75, "HSE06, relaxed": 0.72}, "barrier_eV": {"r²SCAN": 1.54, "HSE06": 1.57, "DD-PBE0": 1.57, "HISS": 1.61, "HSE06, relaxed": 1.56}, "barrier's_range_across_methods": {"eV": 0.07, "percent_of_their_mean": 4}, "zero-point_change_eV": 0.02, "rates": {"100 °C": {"prefactor_THz": 1.4, "log10_of_the_rate_per_second": {"r²SCAN": -8.7, "HSE06": -9.0, "DD-PBE0": -9.0, "HISS": -9.6, "HSE06, relaxed": -8.9}, "range_in_decades": 0.9}, "250 °C": {"prefactor_THz": 1.6, "log10_of_the_rate_per_second": {"r²SCAN": -2.6, "HSE06": -2.9, "DD-PBE0": -2.9, "HISS": -3.3, "HSE06, relaxed": -2.8}, "range_in_decades": 0.7}, "400 °C": {"prefactor_THz": 1.7, "log10_of_the_rate_per_second": {"r²SCAN": 0.7, "HSE06": 0.5, "DD-PBE0": 0.5, "HISS": 0.2, "HSE06, relaxed": 0.5}, "range_in_decades": 0.5}}}], "barriers_of_the_other_hops_that_were_found,_in_r²SCAN_at_the_lower_cutoff_eV": [1.72, 1.92, 1.99]}], "note_on_the_runs": "A run of rough relaxations has up to four, with the time of all and the steps of the longest.", "run_times": ["rough r²SCAN relaxations of a search, in our DFT code, 6 runs (163 atoms): 124 to 1,037 s each on 4 vCPUs (AMD EPYC, Intel Xeon).", "rough r²SCAN bands, with their saddles and descents, in our DFT code, 18 runs (163 atoms): 487 to 10,167 s each on 4 vCPUs (AMD EPYC, Intel Xeon).", "r²SCAN saddle search and single point, in our DFT code, 2 runs (163 atoms): 663 to 841 s each on 8 vCPUs (Intel Xeon).", "single points in HSE06, DD-PBE0, HISS, with the search for lower states, in our DFT code (163 atoms): 49 s on one H100.", "HSE06 saddle search and single point, in our DFT code (163 atoms): 36 s on one H100.", "r²SCAN relaxation and single point, in our DFT code, 2 runs (163 atoms): 543 to 614 s each on 8 vCPUs (Intel Xeon).", "single points in HSE06, DD-PBE0, HISS, with the search for lower states, in our DFT code, 3 runs (163 atoms): 592 to 1,844 s each on 16 vCPUs (AMD EPYC, Intel Xeon).", "HSE06 relaxation and single point, in our DFT code (163 atoms): 337 s on 16 vCPUs (AMD EPYC).", "the whole cell's rough r²SCAN force constants, by finite differences, in our DFT code, 3 runs (163 atoms): 12,514 to 23,199 s each on 4 vCPUs (AMD EPYC, Intel Xeon).", "HSE06 saddle search and single point, in our DFT code (163 atoms): 656 s on 16 vCPUs (AMD EPYC).", "HSE06 relaxation and single point, in our DFT code (163 atoms): 32 s on one H100."]}